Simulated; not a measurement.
{"title": "C dissolved in Zr, between its sites and at its vacancies", "series": ["C in elemental metals, at vacancies", "C in elemental metals, between the sites", "Light impurities in Zr, at vacancies", "Light impurities in Zr, between the sites"], "method": "Plane-wave PAW DFT in VASP 6.6.1, in a neutral periodic cell of the ideal crystal, of fixed size, with no spin–orbit coupling. The supercells have no spin, though PBEsol tested the guest's main structures for a moment. The learned potentials PET-MAD-S 1.6 and PET-OMat-S 1.0 proposed structures and shaped the optimiser's steps, and give none of the values. r²SCAN relaxed them with quicker settings: a coarse 2×2×2 k-mesh, a smearing of 0.2 eV, a cutoff of 400 eV, and softer PAW datasets, some with fewer semicore shells. Those also gave the guest's force constants, by central differences with the host held still. Its final energies are single points at 500 eV, with the recommended or harder datasets, on a 5×5×4 mesh in the coarse mesh's density (Harris's energy), extrapolated from a smearing of 0.1 eV to none. For those each structure was given any symmetry that it had within 0.1 Å, and stretched to those datasets' lattice, which was relaxed at 800 eV. r²SCAN+rVV10, PBEsol and RPBE gave single points at those structures on the coarse mesh, stretched to each one's own lattice (for r²SCAN+rVV10 only to first order, by the pressure), and take r²SCAN's correction for the mesh and its force constants. Each relaxed its own gases and elements.", "search": "Each potential relaxed the guest from starts all over the crystal and within 2.8 Å of each vacancy, and shook the lowest forms. r²SCAN screened the unlike low ones by single points, and relaxed the likeliest. A lower form can be missed, and the guest meets no other defect or guest. Twenty random cases were searched again, harder and from another seed but with the same potentials. They gave no lower interstitial, and one trap that was 0.04 eV lower. ", "definitions": "A solution energy is that of putting one guest atom in the crystal, in the lowest form found, and is positive where that costs energy. It's static unless it has the zero-point energies, of the guest and the gas alone. At a vacancy the guest may take the empty site or lie beside it, and the removed atom joins the host. A binding energy is that gained when an interstitial guest meets a vacancy that is already there. A solubility is the guests per host atom in equilibrium with 1 bar of each named gas, for an ideal gas and guests that don't meet. Above about −2 it only says how far the guest's activity must fall for the solution to be dilute, and any compound that the guest forms with the host would cap it. Values at a temperature count the guest's own harmonic vibrations and its equivalent places, but not the host's vibrations, expansion, melting or changes of phase, which can be worth a decade or two. A relaxation volume is the defect's swelling of the crystal at a fixed shape: the rise in the cell's pressure times its volume, over the bulk modulus for an even scaling of the perfect crystal. A free crystal's can differ much where the crystal is anisotropic or its atoms shift under pressure, and a small one even in sign. The strain energy is roughly what the even swelling would release, and hasn't been taken off.", "known_errors": "The main method was set against measurements of B, C, N or O in metals, few of which are the metals of chips: 4 heats of solution were off by 35% on average (0.32 eV, at worst 0.76, and 1 too high), and their changes between hosts by 29%, with the right sign in 3 of the 3 large ones; 3 heats of solution under −2 eV were off by 3% on average (0.18 eV, at worst 0.25, and 2 too high), and their changes between hosts by 15%, with the right sign in 2 of the 2 large ones; 3 solubilities were off by 1.6 decades on average (at worst 1.6, and 1 too high). That missed our marks for the heats of solution. Any other quantity here is unchecked. In tests, a still finer mesh moved solution and binding energies by up to 0.07 eV (6%) in eight cases, harder datasets at 600 eV by up to 0.04 eV (1%) in six, and a self-consistent density moved five solution energies by up to 0.03 eV (1%). Seventeen metals' vacancies were within 3% of a second program's. The fine mesh's own correction can be 0.6 eV (20 to 60%), so the other methods, which borrow it, aren't wholly independent. The cell's size wasn't tested. Relaxation volumes come from the coarse mesh, and were up to 12% off for five interstitials, and probably about 20% for copper's vacancy, though one doubtful test gave 50%.", "host": {"name": "Zr", "structure": "hexagonal close-packed", "space_group": "P6_3/mmc (194)", "r²SCAN lattice constants, Å": [3.245, 3.245, 5.156], "r²SCAN bulk modulus, under a uniform stretch with no relaxation, GPa": 96, "supercell": "96 sites, about 13 Å or more from their images"}, "forms": {"as an interstitial": {"solution energy, eV": {"from diamond": {"static": {"r²SCAN": -1.98, "r²SCAN+rVV10": -1.96, "PBEsol": -1.69, "RPBE": -1.77}}, "from CH₄, leaving H₂": {"static": {"r²SCAN": -0.63, "r²SCAN+rVV10": -0.74, "PBEsol": -0.4, "RPBE": -0.32}, "with zero-point energies": {"r²SCAN": -1.2, "r²SCAN+rVV10": -1.31, "PBEsol": -0.95, "RPBE": -0.87}}}, "agreement": "r²SCAN, r²SCAN+rVV10, PBEsol and RPBE put the static solution energy from diamond from -1.98 to -1.69 eV, a spread of 15% of r²SCAN's value.", "log₁₀ of the solubility in this form": {"under CH₄ and H₂": {"100 °C": {"r²SCAN": 19.3, "r²SCAN+rVV10": 20.8, "PBEsol": 15.9, "RPBE": 14.8}, "400 °C": {"r²SCAN": 13.1, "r²SCAN+rVV10": 13.9, "PBEsol": 11.2, "RPBE": 10.6}, "800 °C": {"r²SCAN": 10.4, "r²SCAN+rVV10": 10.9, "PBEsol": 9.2, "RPBE": 8.8}}}, "r²SCAN's lowest form": {"form": "The guest lies 2.27 Å from the nearest site, which is one of Zr.", "guest's nearest atoms' distances, Å": {"Zr": [2.27, 2.27, 2.27, 2.27, 2.27, 2.27]}, "guest's Bader charge, e": -2.23, "guest's Bader volume, Å³": 13.8, "quanta of the guest's vibrations, meV": [65, 66, 66], "relaxation volume, Å³": 7.7, "strain energy of the fixed cell, eV": 0.01, "atoms around the guest (x y z from it, Å)": "Zr 0.00 1.86 -1.30; Zr -1.61 -0.93 -1.30; Zr 1.61 -0.93 -1.30; Zr -1.61 0.93 1.30; Zr 1.61 0.93 1.30; Zr 0.00 -1.86 1.30; Zr -3.27 1.89 -1.32; Zr 3.27 1.89 -1.32"}}, "at a vacancy": {"lone vacancy's formation energy, eV": {"r²SCAN": 2.3, "r²SCAN+rVV10": 2.39, "PBEsol": 2.18, "RPBE": 2.04}, "solution energy, with the making of the vacancy, eV": {"from diamond": {"static": {"r²SCAN": 0.38, "r²SCAN+rVV10": 0.5, "PBEsol": 0.55, "RPBE": 0.33}}, "from CH₄, leaving H₂": {"static": {"r²SCAN": 1.72, "r²SCAN+rVV10": 1.72, "PBEsol": 1.84, "RPBE": 1.78}, "with zero-point energies": {"r²SCAN": 1.15, "r²SCAN+rVV10": 1.15, "PBEsol": 1.28, "RPBE": 1.22}}}, "binding energy, eV": {"static": {"r²SCAN": -0.06, "r²SCAN+rVV10": -0.07, "PBEsol": -0.06, "RPBE": -0.05}, "with zero-point energies": {"r²SCAN": -0.06, "r²SCAN+rVV10": -0.07, "PBEsol": -0.05, "RPBE": -0.05}}, "agreement": "r²SCAN, r²SCAN+rVV10, PBEsol and RPBE put the static binding energy from -0.07 to -0.05 eV, a spread of 33% of r²SCAN's value.", "note": "The guest is hardly bound, or repelled, at the places tried near that vacancy, and one further off may bind it more.", "log₁₀ of the solubility in this form, with vacancies in equilibrium": {"under CH₄ and H₂": {"100 °C": {"r²SCAN": -11.7, "r²SCAN+rVV10": -11.6, "PBEsol": -13.5, "RPBE": -12.7}, "400 °C": {"r²SCAN": -3.8, "r²SCAN+rVV10": -3.7, "PBEsol": -4.7, "RPBE": -4.3}, "800 °C": {"r²SCAN": 0.2, "r²SCAN+rVV10": 0.2, "PBEsol": -0.5, "RPBE": -0.2}}}, "in r²SCAN": {"form": "The guest lies 2.22 Å from the nearest site, which is one of Zr. Site with no atom of its own within 0.7 Å: Zr (3.9 Å from the guest).", "guest's nearest atoms' distances, Å": {"Zr": [2.24, 2.26, 2.26, 2.29, 2.3, 2.3]}, "guest's Bader charge, e": -2.25, "guest's Bader volume, Å³": 14.4, "quanta of the guest's vibrations, meV": [62, 66, 67], "relaxation volume, Å³": -0.7, "strain energy of the fixed cell, eV": 0.0, "atoms around the guest (x y z from it, Å)": "Zr -1.55 -0.90 1.33; Zr 0.09 -1.87 -1.27; Zr -1.58 1.01 -1.27; Zr 1.65 0.95 -1.27; Zr 1.66 -0.89 1.31; Zr 0.06 1.88 1.31; Zr -3.21 1.93 1.37; Zr 0.06 -3.74 1.37"}}}, "run_times": ["a perfect crystal, relaxed in r²SCAN in VASP, 4 runs (2 atoms): 58 to 210 s each on 32 vCPUs (AMD EPYC, Intel Xeon).", "a perfect crystal, relaxed in PBEsol in VASP, 3 runs (2 atoms): 49 to 105 s each on 32 vCPUs (AMD EPYC).", "a perfect crystal, relaxed in RPBE in VASP, 3 runs (2 atoms): 35 to 94 s each on 32 vCPUs (AMD EPYC, Intel Xeon).", "a perfect crystal, relaxed in r²SCAN+rVV10 in VASP, 3 runs (2 atoms): 68 to 293 s each on 32 vCPUs (AMD EPYC).", "a reference gas, relaxed in r²SCAN in VASP, with its vibrations, 2 runs (2 to 5 atoms): 197 to 443 s each on 16 vCPUs (AMD EPYC).", "a reference gas, relaxed in PBEsol in VASP, with its vibrations, 2 runs (2 to 5 atoms): 195 to 223 s each on 16 vCPUs (AMD EPYC).", "a reference gas, relaxed in RPBE in VASP, with its vibrations, 2 runs (2 to 5 atoms): 90 to 269 s each on 16 vCPUs (AMD EPYC, Intel Xeon).", "a reference gas, relaxed in r²SCAN+rVV10 in VASP, with its vibrations, 2 runs (2 to 5 atoms): 550 to 2,214 s each on 16 vCPUs (AMD EPYC).", "single points in r²SCAN and r²SCAN+rVV10 in VASP, with Bader charges by critic2, and r²SCAN's levels on the fine mesh, 6 runs (95 to 97 atoms): 4,194 to 12,365 s each on 32 vCPUs (AMD EPYC, Intel Xeon).", "a PBEsol single point in VASP, on the coarse mesh, 6 runs (95 to 97 atoms): 972 to 1,880 s each on 16 vCPUs (AMD EPYC, Intel Xeon).", "a RPBE single point in VASP, on the coarse mesh, 6 runs (95 to 97 atoms): 1,160 to 4,535 s each on 16 vCPUs (AMD EPYC, Intel Xeon).", "a search for forms and paths with the learned potential PET-MAD-S 1.6, which only proposes structures (97 atoms): 373 s on 8 vCPUs (Intel Xeon).", "a search for forms and paths with the learned potential PET-OMat-S 1.0, which only proposes structures (97 atoms): 405 s on 8 vCPUs (Intel Xeon).", "the choice of the next runs, with any further paths from the learned potential PET-MAD-S 1.6, 4 runs: 2 to 3 s each on 4 vCPUs (AMD EPYC, Intel Xeon).", "a r²SCAN single point in VASP, to screen a proposed structure, 16 runs (95 to 97 atoms): 1,265 to 2,750 s each on 16 vCPUs (AMD EPYC, Intel Xeon).", "a r²SCAN relaxation in VASP, with the guest's force constants, 2 runs (96 to 97 atoms): 3,643 to 10,298 s each on 32 vCPUs (AMD EPYC, Intel Xeon).", "a r²SCAN search for a saddle in VASP, with the guest's force constants and a descent to its ends, 2 runs (97 atoms): 14,071 to 14,302 s each on 32 vCPUs (AMD EPYC).", "PBEsol single points in VASP, with and without spin, 3 runs (96 to 97 atoms): 2,558 to 4,943 s each on 16 vCPUs (AMD EPYC, Intel Xeon).", "a search for single sites' forms with the learned potential PET-MAD-S 1.6, which only proposes structures (95 atoms): 101 s on 4 vCPUs (AMD EPYC).", "a search for single sites' forms with the learned potential PET-OMat-S 1.0, which only proposes structures (95 atoms): 94 s on 4 vCPUs (AMD EPYC).", "a r²SCAN relaxation in VASP (95 atoms): 2,806 s on 32 vCPUs (Intel Xeon).", "a search for the guest's forms at a vacancy with the learned potential PET-MAD-S 1.6, which only proposes structures (96 atoms): 153 s on 8 vCPUs (AMD EPYC).", "a search for the guest's forms at a vacancy with the learned potential PET-OMat-S 1.0, which only proposes structures (96 atoms): 88 s on 8 vCPUs (Intel Xeon)."]}